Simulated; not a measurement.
{"title": "Be (adatom) + Al (top layer) → Be (top layer) + Al (adatom), on AlN(10-10)", "sort": "incorporation of an adatom", "process": "epitaxy on AlN from the vapour, or its doping, pretreatment or contamination", "equation": "Be (adatom) + Al (top layer) → Be (top layer) + Al (adatom)", "surface": "AlN(10-10): the unreconstructed m-plane. It is clean.", "series": [{"series": "incorporation of an adatom, as the dopant changes (its sublattice: cation sites; crystal: AlN; face: (10-10); cover: none)", "what_changes": "the dopant", "here": "Be"}, {"series": "incorporation of an adatom, as the crystal changes (dopant: Be; its sublattice: cation sites; face: (10-10); cover: none)", "what_changes": "the crystal", "here": "AlN"}, {"series": "incorporation of an adatom, as the face changes (dopant: Be; its sublattice: cation sites; crystal: AlN; cover: none)", "what_changes": "the face", "here": "(10-10)"}], "method": {"slab": "The slab has 6 atomic layers, and was built at the bulk's r²SCAN+rVV10 lattice constants. Its lowest two layers are held, as is the underside's ending of H. The top's reconstruction and cover were chosen, and weren't tested against others. For this record DFT relaxed all but the 48 held atoms of the slab's 113 (Al₄₈BeN₄₈H₁₆), in a periodic cell of 12.42 by 9.95 Å at 90° (1.23 nm²) that is 22.5 Å high.", "dft": "Plane-wave PAW DFT in our DFT code, with a cutoff of 510 eV (around which the plane waves fade out), a 2×2 mesh of k-points shifted from Γ by 0.5 and 0.5 of a step, Gaussian smearing of 0.02 eV and a dipole correction. Structures were converged on r²SCAN+rVV10's own forces, to 0.03 eV/Å unless a doubt says otherwise, by our optimiser, in which a learned potential only chooses the next point. Each energy is then a single point with a search for lower electronic states, magnetic ones included. The values in HSE06-D3(BJ), rev-vdW-DF2, RPBE and ωB97M-V are such single points on r²SCAN+rVV10's structures, and not those methods' own minima or saddles. RPBE has no dispersion term, so can put a state that dispersion binds, as it does a large adsorbed molecule, far too high.", "search": "Where a state's sites or forms were searched, that was done with the potential PET-MAD (PET-MAD-S 1.6, learned from r²SCAN without spin), with D3(BJ) added. DFT relaxed the lowest few, and its lowest is given, passing over any that were seen to have split or swapped atoms. A lower form may exist."}, "known_errors": ["This sort of energy hasn't been checked against measurements.", "On our structures, mostly of non-metals, VASP's single points repeated 133 of r²SCAN+rVV10's barriers to 0.008 eV on average (1% of their mean size), and 159 reaction energies to 0.012 eV (1%). A finer k-mesh moved such values by under 0.01 eV on average (under 1%), and by 0.17 eV at most.", "Energies are electronic ones, extrapolated to no smearing, with no zero-point, thermal or entropy terms and no spin–orbit coupling. They hold for this slab and coverage, and the slab's size wasn't varied for this case."], "values": [{"quantity": "incorporation energy", "definition": "The change in energy as an adatom of Be and one Al atom of the top layer swap roles, which is negative where that is favoured. Each adatom is in the lowest place that was found near the site, other than those in which it enters the lattice, which can be lower. No path between the two was calculated.", "eV": {"r²SCAN+rVV10": -0.52, "HSE06-D3(BJ)": -0.55, "rev-vdW-DF2": -0.76, "RPBE": -0.77, "ωB97M-V": -0.74}, "agreement": "The slab's 4 methods with dispersion agree on the sign, and span 0.24 eV, or 46% of r²SCAN+rVV10's value. RPBE, without dispersion, has the same sign as r²SCAN+rVV10."}], "states": {"about": "All of these are r²SCAN+rVV10's, unless a key names another method. An atom's number is its place in the cell, and a bonded neighbour is any atom within about 1.3 times the sum of the covalent radii, which at a saddle can be a mere contact. A slab's gap and edges are those of the whole thin slab at its k-points, surface states and underside included, so they aren't the material's own. Those points omit Γ, so they can overstate even the slab's gap, and serve only to compare states. The dipole is the whole cell's, and is positive where its positive end is on top.", "each": [{"state": "Be as an adatom", "formula": "Al₄₈BeN₄₈H₁₆", "forms_relaxed_by_dft": 3, "bonded_neighbours_Å": {"Be113": "N7 1.56, Al11 2.36, Al27 2.64, Al28 2.64", "Al2": "N6 1.76, N22 1.83, N23 1.83"}, "bader_charges_e": {"Be113": 0.35, "Al2": 2.44}, "gap_eV": {"r²SCAN+rVV10": 2.21, "HSE06-D3(BJ)": 2.76}, "band_edges_from_the_vacuum_eV": {"r²SCAN+rVV10": {"highest_filled": -4.76, "lowest_empty": -2.55}, "HSE06-D3(BJ)": {"highest_filled": -5.05, "lowest_empty": -2.28}}, "dipole_e_Å": 0.91, "positions_Å": "Al2 4.65 2.58 13.52; N6 4.66 4.33 13.73; N7 7.76 4.31 13.85; Al11 7.76 7.50 13.88; N22 3.10 1.85 12.87; N23 6.21 1.85 12.88; Al27 6.16 4.96 12.91; Al28 9.36 4.96 12.91; Be113 7.76 5.40 14.96"}, {"state": "Be in the top layer, and the Al atom that it displaced as an adatom nearby", "formula": "Al₄₈BeN₄₈H₁₆", "forms_relaxed_by_dft": 7, "bonded_neighbours_Å": {"Al113": "N6 1.80, Al27 2.93, Al26 2.93, Al10 3.07", "Be2": "N22 1.68, N23 1.68, N6 1.69"}, "bader_charges_e": {"Al113": 0.88, "Be2": 1.73}, "gap_eV": {"r²SCAN+rVV10": 2.26, "HSE06-D3(BJ)": 2.98}, "band_edges_from_the_vacuum_eV": {"r²SCAN+rVV10": {"highest_filled": -5.52, "lowest_empty": -3.27}, "HSE06-D3(BJ)": {"highest_filled": -5.94, "lowest_empty": -2.96}}, "dipole_e_Å": 1.03, "positions_Å": "Be2 4.66 2.58 13.34; N6 4.66 4.23 13.73; Al10 4.66 7.55 13.59; N22 3.19 1.90 12.88; N23 6.12 1.90 12.88; Al26 3.07 4.89 12.88; Al27 6.24 4.89 12.88; Al113 4.66 5.04 15.34"}]}, "run_times": ["relaxations with the learned potential PET-MAD and D3(BJ), 2 runs (113 atoms): 71 to 140 s each on 8 vCPUs (Intel Xeon).", "r²SCAN+rVV10 relaxation in our DFT code, with the learned potential PET-MAD choosing the steps, 12 runs (113 atoms): 48 to 1,323 s each on 16 vCPUs (AMD EPYC, Intel Xeon).", "r²SCAN+rVV10 single point in our DFT code, with a search for lower electronic states, 12 runs (113 atoms): 94 to 973 s each on 16 vCPUs (AMD EPYC, Intel Xeon).", "rev-vdW-DF2 single point in our DFT code, with a search for lower electronic states, 2 runs (113 atoms): 64 to 66 s each on 16 vCPUs (Intel Xeon).", "RPBE single point in our DFT code, with a search for lower electronic states, 2 runs (113 atoms): 55 to 65 s each on 16 vCPUs (AMD EPYC).", "HSE06-D3(BJ) single point in our DFT code, with a search for lower electronic states (113 atoms): 271 s on 16 vCPUs (AMD EPYC).", "ωB97M-V single point in our DFT code, with a search for lower electronic states (113 atoms): 2,981 s on 16 vCPUs (Intel Xeon).", "HSE06-D3(BJ) single point in our DFT code, with a search for lower electronic states (113 atoms): 19 s on one H100.", "ωB97M-V single point in our DFT code, with a search for lower electronic states (113 atoms): 40 s on one H100."]}